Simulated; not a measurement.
{"material": "I4/mmm NbGa₃(101) on P2₁/c La₂SiO₅(10-1)", "family": "metals on semiconductors and insulators", "design": {"substrate": "La2SiO5", "film": "NbGa3", "fit": 1}, "method": "One abrupt interface between two stoichiometric slabs in vacuum, at 0 K, with the film strained to the substrate. Indices are on the axes of each space group's standard setting. Each crystal was relaxed beforehand in r²SCAN+rVV10 in VASP. The learned potential PET-MAD ranked its faces and endings, and with D3 chose the arrangement, and but for magnetic metals and some other magnets set the film's thinning and inner displacements and each slab's far face, which DFT holds as they are. r²SCAN+rVV10 in our DFT code (PAW, 480 eV, dipole correction) relaxed up to 6 Å on each side of the interface, and the same atoms of each slab alone, for up to three pairs of endings. The values are those of the pair with the highest work of separation less the cost of its two cuts, which is the potential's less what the bare slabs gain in DFT. Band edges are those of the unstrained bulk crystals in HSE06, plus any spin–orbit shift from r²SCAN in VASP, lined up by the atoms' potentials in each slab's middle, and followed to the interface along any field there.", "check_against_measurements": {"summary": "The barriers were compared with published measurements on 249 pairs, whatever face was measured and with a pair's two barriers related by its measured gap, and were 0.45 eV off for electrons and 0.53 for holes (root mean square), with the largest misses on wide gaps. Their differences between two substrates under one metal beat predicting none, though for electrons only narrowly without the gaps of over 5 eV, but those between two metals on one substrate didn't: they were 0.44 eV off against 0.38, though 70% of those measured at 0.2 eV or more had the right sign. The works were compared with those of 62 pairs, mostly from liquid drops on ceramics or glass and then raised by 28% (the median by which the solid metals' calculated surface energies exceed their liquids' measured surface tensions), and were 0.76 J/m² too high on average, most of all on nitrides, SiC and diamond, and their differences were worse than predicting none (1.04 against 0.54 J/m²). The dipole is unchecked. Where two metals' barriers were calculated to differ by 0.65 eV or more, the measured difference was typically a third of that, so a ranking of metals is the calculation's, and may not hold in real contacts. The 25 electron barriers that were calculated at 0.6 eV or less, with 1.5 eV or more for holes, were 0.5 eV too low on average. About a fifth of the library was added after this comparison: most of its magnets, ordered alloys and semimetals, every crystal of over 24 atoms, and those with Pr, Nd or a noble gas. Eleven electron barriers with those metals, seven of them Cr's, were then 0.77 eV off, or 0.43 without Cr on BN, which was 2.2 eV too low. Three more were stopped unfinished.", "properties": {"electron barrier": {"bar": "missed, with an error in a change of substrate of 0.63 eV, against a bar of 0.40 and 1.31 for predicting no change", "least_change_taken_as_resolved": "0.65 eV"}, "hole barrier": {"bar": "missed, with an error in a change of substrate of 0.80 eV, against a bar of 0.40 and 1.71 for predicting no change", "least_change_taken_as_resolved": "0.8 eV"}}, "failed": {"a barrier's change between two metals on one substrate": "an error of 0.44 eV, against a bar of 0.40 and 0.38 for predicting no change", "work of separation": "an error in a change of 1.04 J/m², against a bar of 0.45 and 0.54 for predicting no change"}}, "known_limit": "Against measurements of liquid metals on crystals with a gap, this method's works of separation did worse than predicting no change. They are those of ideal, clean faces, and can be many times the measured ones, above all on diamond, SiC and nitrides.", "warnings": ["Only those faces of La₂SiO₅ that have small cells were tried, so it may have one of lower energy.", "Nothing tests how far the two crystals would react in time, or whether this interface could be grown. Other faces, endings or oxygen contents can give very different values."], "substrate": {"formula": "La2SiO5", "space_group": "P2_1/c", "lattice_lengths_A": [9.279, 7.502, 7.012], "face": "(10-1)", "cells_in_the_ending": 1, "outer_planes_before_relaxing": "O₂, O₃ at 0.4 Å, La₂Si at 1.0 Å, La₂Si at 1.3 Å", "on_the_relaxed_bare_face": "each element's outermost atom lies at a depth of 0.0 Å for O, 0.9 Å for La and 1.0 Å for Si", "hse06_gap_eV": 6.24, "r2scan_rvv10_gap_without_spin_orbit_coupling_eV": 5.07, "spin_orbit_coupling_included": true, "bare_ionisation_energy_eV": 6.97, "bare_electron_affinity_eV": 0.72}, "film": {"formula": "NbGa3", "space_group": "I4/mmm", "lattice_lengths_A": [3.779, 3.779, 8.69], "face": "(101)", "cells_in_the_ending": 1, "outer_planes_before_relaxing": "Ga, Nb at 0.9 Å, Ga at 1.7 Å, Ga at 2.6 Å", "on_the_relaxed_bare_face": "each element's outermost atom lies at a depth of 0.0 Å for Ga and 0.9 Å for Nb", "note": "The lattice lengths are the unstrained crystal's, and the bare levels the strained film's.", "bare_work_function_eV": 4.56}, "fit": "4 cells of NbGa₃(101) on 1 of La₂SiO₅(10-1), with [010] along [010], in 72.6 Å² and 160 atoms; the film is strained by +2.2% and −0.8% in the plane and +0.0% along its normal", "values": {"electron_barrier_eV": 2.53, "hole_barrier_eV": 3.72, "work_of_separation_J_per_m2": 1.25, "shortest_distance_across_A": 2.0, "interface_dipole_eV": 1.31}, "standard_errors": {}, "definitions": {"electron_barrier_eV": "The substrate's conduction edge less the Fermi level.", "hole_barrier_eV": "The Fermi level less the substrate's valence edge.", "work_of_separation_J_per_m2": "The energy to part the interface into two relaxed slabs, with the film still strained.", "shortest_distance_across_A": "The shortest distance between an atom of the substrate and one of the film.", "interface_dipole_eV": "How far joining raises the film's levels against the substrate's, from where a common vacuum level puts them."}, "search": ["the learned potential PET-MAD, with D3's dispersion, relaxed 32 placings of 2 pairs of endings, and has a work of separation of 1.37 J/m² for this one", "La₂SiO₅ ends, before relaxing and in one cell of its face, in O₂, O₃ at 0.4 Å, La₂Si at 1.0 Å, La₂Si at 1.3 Å", "NbGa₃ ends, before relaxing and in one cell of its face, in Ga, Nb at 0.9 Å, Ga at 1.7 Å, Ga at 2.6 Å"], "other_endings": ["in the same DFT with NbGa₃ ending in Ga, Ga at 0.9 Å, Nb at 1.7 Å, Ga at 2.6 Å, which ranks 0.32 J/m² behind: electron barrier 2.17 eV, hole barrier 4.07 eV, dipole +1.44 eV and work of separation 0.93 J/m², with a bare work function of 4.34 eV for NbGa₃ and Ga–O nearest across (its joined cell's furthest atom, of Ga, moved 0.62 Å)"], "bonding": "shortest distance across 2.00 Å (Ga–O, the film's atom first); contacts within 1.17 times their covalent radii and 0.7 Å of both atoms' shortest: Ga–O 1.4 per nm² at 2.00 Å, Nb–O 5.5 per nm² at 2.22–2.43 Å, Ga–La 12.4 per nm² at 3.16–3.79 Å", "structure": {"cell_A": [[7.502, 0.0, 0.0], [0.0, 9.682, 0.0], [0.0, 0.0, 46.08]], "symbols": "O O O O O La La Si Si La La O O O O O O O O O O La La Si Si La La O O O O O O O O O O La La Si Si La La O O O O O O O O O O La La Si Si La La O O O O O O O O O O La La Si Si La La O O O O O O O O O O La La Si Si La La O O O O O Ga Ga Nb Ga Ga Ga Nb Ga Ga Ga Nb Ga Ga Ga Nb Ga Ga Ga Nb Ga Ga Ga Nb Ga Ga Ga Nb Ga Ga Ga Nb Ga Ga Ga Nb Ga Ga Ga Nb Ga Ga Ga Nb Ga Ga Ga Nb Ga Ga Ga Nb Ga Ga Ga Nb Ga Ga Ga Nb Ga Ga Ga Nb Ga", "substrate_atoms": 96, "positions_from_the_learned_potential_A": [[0.63, 5.78, 7.01], [3.93, 2.33, 7.29], [2.77, 9.48, 7.44], [5.67, 4.46, 7.56], [6.58, 9.47, 7.67], [2.7, 4.43, 7.85], [0.91, 8.07, 7.93], [6.99, 5.23, 8.05], [3.11, 1.22, 8.15], [4.74, 8.19, 8.35], [6.19, 2.09, 8.33], [2.89, 6.65, 8.63], [1.83, 2.0, 8.75], [6.57, 6.59, 8.9], [0.35, 4.16, 8.96], [4.26, 0.77, 9.26], [3.22, 4.27, 10.13], [7.19, 0.87, 10.43], [0.99, 8.15, 10.43], [5.61, 2.99, 10.6], [4.7, 7.98, 10.69], [1.1, 2.95, 10.94], [2.81, 6.58, 11.08], [4.33, 3.73, 11.23], [0.56, 9.49, 11.3], [6.57, 6.62, 11.44], [4.9, 0.58, 11.57], [0.97, 5.25, 11.84], [1.84, 0.55, 11.93], [4.74, 5.08, 12.06], [3.47, 2.67, 12.13], [6.97, 8.92, 12.39], [0.53, 2.81, 13.32], [4.03, 9.06, 13.58], [2.76, 6.65, 13.65], [5.65, 1.49, 13.79], [6.55, 6.49, 13.87], [2.6, 1.5, 14.16], [0.94, 5.1, 14.27], [6.92, 2.26, 14.4], [3.17, 8.0, 14.49], [4.69, 5.16, 14.62], [6.35, 8.77, 14.74], [2.8, 3.77, 15.02], [1.89, 8.77, 15.11], [6.51, 3.61, 15.24], [0.28, 1.21, 15.31], [4.28, 7.45, 15.57], [3.22, 1.35, 16.51], [7.22, 7.59, 16.77], [0.99, 5.19, 16.84], [5.61, 0.03, 16.97], [4.7, 5.03, 17.05], [1.15, 0.03, 17.34], [2.82, 3.64, 17.46], [4.34, 0.79, 17.59], [0.58, 6.54, 17.68], [6.57, 3.7, 17.81], [4.91, 7.3, 17.92], [0.95, 2.31, 18.21], [1.86, 7.31, 18.29], [4.74, 2.14, 18.43], [3.47, 9.42, 18.5], [6.97, 5.98, 18.76], [0.53, 9.56, 19.69], [4.1, 6.07, 19.92], [2.75, 3.71, 20.04], [5.67, 8.25, 20.17], [6.53, 3.53, 20.25], [2.62, 8.26, 20.51], [0.93, 2.17, 20.67], [6.94, 9.0, 20.8], [3.21, 5.06, 20.85], [4.68, 2.15, 20.99], [6.38, 5.78, 21.08], [2.76, 0.85, 21.45], [2.0, 5.89, 21.46], [6.53, 0.64, 21.68], [0.34, 7.96, 21.68], [4.31, 4.47, 21.94], [3.24, 8.19, 22.82], [0.01, 4.67, 23.06], [0.9, 2.16, 23.27], [5.64, 6.82, 23.18], [4.67, 2.03, 23.39], [1.13, 6.78, 23.66], [2.76, 0.69, 23.91], [4.36, 7.53, 23.82], [0.65, 3.57, 24.07], [6.52, 0.73, 24.32], [4.68, 4.25, 24.29], [0.9, 8.88, 24.73], [2.03, 4.06, 24.79], [4.69, 8.78, 24.82], [3.44, 6.36, 24.52], [6.85, 3.22, 25.03], [6.52, 2.59, 39.07], [4.64, 0.89, 38.43], [6.52, 8.69, 37.46], [6.52, 1.8, 36.54], [4.64, 9.45, 35.74], [4.64, 2.59, 34.86], [6.52, 0.57, 33.99], [6.52, 3.37, 33.12], [4.64, 1.33, 32.26], [6.53, 8.98, 31.4], [6.5, 2.11, 30.55], [4.71, 0.08, 29.66], [4.61, 2.97, 28.84], [6.45, 0.81, 27.81], [0.89, 8.54, 26.89], [4.49, 1.85, 26.47], [4.65, 7.43, 39.07], [2.77, 5.73, 38.43], [4.65, 3.84, 37.46], [4.64, 6.64, 36.54], [2.77, 4.61, 35.74], [2.77, 7.43, 34.86], [4.64, 5.41, 33.99], [4.64, 8.21, 33.12], [2.77, 6.18, 32.26], [4.63, 4.16, 31.4], [4.65, 6.97, 30.52], [2.77, 4.99, 29.6], [2.76, 7.85, 28.83], [4.7, 5.61, 27.78], [6.55, 3.62, 27.17], [2.84, 6.58, 26.44], [2.77, 2.59, 39.07], [0.89, 0.89, 38.43], [2.77, 8.69, 37.46], [2.77, 1.8, 36.54], [0.89, 9.45, 35.74], [0.89, 2.59, 34.86], [2.77, 0.57, 33.99], [2.77, 3.37, 33.12], [0.89, 1.33, 32.26], [2.76, 9.0, 31.39], [2.77, 2.12, 30.57], [0.84, 0.09, 29.6], [0.89, 2.95, 28.92], [2.84, 0.75, 27.97], [4.67, 8.57, 27.08], [0.99, 1.65, 26.61], [0.9, 7.43, 39.07], [6.52, 5.73, 38.43], [0.9, 3.84, 37.46], [0.89, 6.64, 36.54], [6.52, 4.61, 35.74], [6.52, 7.43, 34.86], [0.89, 5.41, 33.99], [0.89, 8.21, 33.12], [6.52, 6.18, 32.26], [0.91, 4.16, 31.41], [0.89, 6.98, 30.53], [6.51, 4.96, 29.66], [6.55, 7.65, 28.71], [0.86, 5.66, 27.81], [2.65, 3.67, 27.09], [6.53, 6.5, 26.24]], "relaxed_positions_A": [[0.63, 5.78, 7.01], [3.93, 2.33, 7.29], [2.77, 9.48, 7.44], [5.67, 4.46, 7.56], [6.58, 9.47, 7.67], [2.7, 4.43, 7.85], [0.91, 8.07, 7.93], [6.99, 5.23, 8.05], [3.11, 1.22, 8.15], [4.74, 8.19, 8.35], [6.19, 2.09, 8.33], [2.89, 6.65, 8.63], [1.83, 2.0, 8.75], [6.57, 6.59, 8.9], [0.35, 4.16, 8.96], [4.26, 0.77, 9.26], [3.22, 4.27, 10.13], [7.19, 0.87, 10.43], [0.99, 8.15, 10.43], [5.61, 2.99, 10.6], [4.7, 7.98, 10.69], [1.1, 2.95, 10.94], [2.81, 6.58, 11.08], [4.33, 3.73, 11.23], [0.56, 9.49, 11.3], [6.57, 6.62, 11.44], [4.9, 0.58, 11.57], [0.97, 5.25, 11.84], [1.84, 0.55, 11.93], [4.74, 5.08, 12.06], [3.47, 2.67, 12.13], [6.97, 8.92, 12.39], [0.53, 2.81, 13.32], [4.03, 9.06, 13.58], [2.76, 6.65, 13.65], [5.65, 1.49, 13.79], [6.55, 6.49, 13.87], [2.6, 1.5, 14.16], [0.94, 5.1, 14.27], [6.92, 2.26, 14.4], [3.17, 8.0, 14.49], [4.69, 5.16, 14.62], [6.35, 8.77, 14.74], [2.8, 3.77, 15.02], [1.89, 8.77, 15.11], [6.51, 3.61, 15.24], [0.28, 1.21, 15.31], [4.28, 7.45, 15.57], [3.22, 1.35, 16.51], [7.22, 7.59, 16.77], [0.99, 5.19, 16.84], [5.61, 0.03, 16.97], [4.7, 5.03, 17.05], [1.15, 0.03, 17.34], [2.82, 3.64, 17.46], [4.34, 0.79, 17.59], [0.58, 6.54, 17.68], [6.57, 3.7, 17.81], [4.91, 7.3, 17.92], [0.95, 2.31, 18.21], [1.86, 7.31, 18.29], [4.74, 2.14, 18.43], [3.47, 9.42, 18.5], [6.97, 5.98, 18.76], [0.53, 9.56, 19.69], [4.06, 6.09, 19.93], [2.75, 3.71, 20.02], [5.66, 8.24, 20.17], [6.55, 3.53, 20.24], [2.6, 8.24, 20.52], [0.93, 2.16, 20.68], [6.93, 9.0, 20.79], [3.19, 5.05, 20.84], [4.68, 2.16, 21.0], [6.38, 5.8, 21.08], [2.77, 0.85, 21.45], [1.95, 5.86, 21.46], [6.53, 0.63, 21.68], [0.33, 7.94, 21.67], [4.3, 4.48, 21.92], [3.24, 8.16, 22.81], [-0.11, 4.67, 23.1], [0.94, 2.19, 23.28], [5.66, 6.82, 23.2], [4.69, 2.03, 23.4], [1.13, 6.76, 23.7], [2.78, 0.67, 23.91], [4.36, 7.53, 23.81], [0.62, 3.58, 24.08], [6.55, 0.7, 24.33], [4.8, 4.29, 24.24], [0.92, 8.9, 24.67], [1.95, 4.2, 24.78], [4.7, 8.8, 24.8], [3.48, 6.36, 24.55], [6.86, 3.18, 25.06], [6.52, 2.67, 39.11], [4.64, 0.97, 38.48], [6.52, 8.76, 37.5], [6.52, 1.88, 36.58], [4.64, 9.53, 35.79], [4.64, 2.67, 34.91], [6.52, 0.64, 34.03], [6.52, 3.45, 33.16], [4.64, 1.41, 32.3], [6.53, 9.04, 31.42], [6.51, 2.19, 30.57], [4.69, 0.15, 29.71], [4.61, 2.99, 28.85], [6.46, 0.82, 27.78], [0.9, 8.51, 26.92], [4.49, 1.84, 26.5], [4.65, 7.51, 39.11], [2.77, 5.81, 38.48], [4.64, 3.92, 37.5], [4.64, 6.72, 36.58], [2.77, 4.69, 35.79], [2.77, 7.51, 34.91], [4.64, 5.48, 34.03], [4.64, 8.29, 33.16], [2.77, 6.25, 32.3], [4.64, 4.22, 31.43], [4.64, 7.04, 30.57], [2.78, 5.02, 29.66], [2.76, 7.82, 28.83], [4.67, 5.63, 27.78], [6.54, 3.65, 27.2], [2.85, 6.63, 26.43], [2.77, 2.67, 39.11], [0.89, 0.97, 38.48], [2.77, 8.76, 37.5], [2.77, 1.88, 36.58], [0.89, 9.53, 35.79], [0.89, 2.67, 34.91], [2.77, 0.64, 34.03], [2.77, 3.45, 33.16], [0.89, 1.41, 32.3], [2.76, 9.07, 31.42], [2.76, 2.17, 30.6], [0.84, 0.15, 29.65], [0.9, 2.99, 28.91], [2.82, 0.74, 28.01], [4.66, 8.57, 27.12], [0.99, 1.66, 26.63], [0.89, 7.51, 39.11], [6.52, 5.81, 38.48], [0.89, 3.92, 37.5], [0.89, 6.72, 36.58], [6.52, 4.69, 35.79], [6.52, 7.51, 34.91], [0.89, 5.48, 34.03], [0.89, 8.29, 33.16], [6.52, 6.25, 32.3], [0.9, 4.23, 31.43], [0.9, 7.03, 30.56], [6.51, 5.03, 29.69], [6.54, 7.73, 28.75], [0.9, 5.65, 27.84], [2.65, 3.65, 27.05], [6.54, 6.51, 26.31]], "largest_force_eV_per_A": 0.071}, "run_times": ["structure search with the learned potential PET-MAD and D3 (160 atoms): 242 s on 16 vCPUs (Intel Xeon).", "r²SCAN+rVV10 potentials and edges of a bulk crystal in our DFT code (32 atoms): 19 s on 16 vCPUs (Intel Xeon).", "HSE06 band edges of a bulk crystal in our DFT code (32 atoms): 12 s on 60 vCPUs (AMD EPYC).", "r²SCAN+rVV10 relaxation of a slab in our DFT code, 5 runs (64 to 160 atoms): 54 to 375 s each on 16 vCPUs (AMD EPYC).", "r²SCAN+rVV10 single point of a slab in our DFT code, 5 runs (64 to 160 atoms): 74 to 309 s each on 16 vCPUs (AMD EPYC, Intel Xeon)."]}